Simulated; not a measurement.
{"material": "P-6m2 InSe(0001) on I4/m Ga₂Te₅(100)", "family": "junctions of semiconductors and insulators", "design": {"substrate": "Ga2Te5", "film": "InSe P-6m2", "fit": 1}, "method": "One abrupt interface between two stoichiometric slabs in vacuum, at 0 K, with the film strained to the substrate. Indices are on the axes of each space group's standard setting. Each crystal was relaxed beforehand in r²SCAN+rVV10 in VASP. The learned potential PET-MAD ranked its faces and endings, and with D3 chose the arrangement, and but for magnetic metals and some other magnets set the film's thinning and inner displacements and each slab's far face, which DFT holds as they are. r²SCAN+rVV10 in our DFT code (PAW, 480 eV, dipole correction) relaxed up to 6 Å on each side of the interface, and the same atoms of each slab alone, for up to three pairs of endings. The values are those of the pair with the highest work of separation less the cost of its two cuts, which is the potential's less what the bare slabs gain in DFT. Band edges are those of the unstrained bulk crystals in HSE06, plus any spin–orbit shift from r²SCAN in VASP, lined up by the atoms' potentials in each slab's middle, and followed to the interface along any field there.", "check_against_measurements": {"summary": "The valence offsets were compared with published measurements on 103 pairs, whatever face was measured, and the conduction offsets on 40, many of them derived from measured gaps. They were 0.91 and 0.93 eV off (root mean square). Half of the valence offsets were within 0.38 eV, but 19 missed by over 1 eV, and the worst by 3.9 eV. Sorted afterwards, those with a face that is said to be made neutral by a partly filled plane, or with a warning of a field, did no better than predicting no change, and those with a gap of over 6 eV were about 1.2 eV off. The work and the dipole are unchecked. About a fifth of the library was added after this comparison: most of its magnets, ordered alloys and semimetals, every crystal of over 24 atoms, and those with Pr, Nd or a noble gas.", "properties": {"valence offset": {"bar": "missed, with a mean error in a change of 0.92 eV, against a bar of 0.35 and 1.76 for predicting no change", "least_change_taken_as_resolved": "0.95 eV"}, "conduction offset": {"bar": "missed, with a mean error in a change of 0.70 eV, against a bar of 0.35 and 1.42 for predicting no change", "least_change_taken_as_resolved": "0.95 eV"}}}, "warnings": ["Nothing tests how far the two crystals would react in time, or whether this interface could be grown. Other faces, endings or oxygen contents can give very different values."], "substrate": {"formula": "Ga2Te5", "space_group": "I4/m", "lattice_lengths_A": [8.016, 8.016, 6.861], "face": "(100)", "cells_in_the_ending": 1, "outer_planes_before_relaxing": "Te₂, Ga₂Te at 1.5 Å, Te₂ at 2.9 Å", "on_the_relaxed_bare_face": "each element's outermost atom lies at a depth of 0.0 Å for Te and 1.4 Å for Ga", "hse06_gap_eV": 1.5, "r2scan_rvv10_gap_without_spin_orbit_coupling_eV": 1.18, "spin_orbit_coupling_included": true, "bare_ionisation_energy_eV": 5.89, "bare_electron_affinity_eV": 4.39}, "film": {"formula": "InSe", "space_group": "P-6m2", "lattice_lengths_A": [4.026, 4.026, 16.891], "face": "(0001)", "cells_in_the_ending": 1, "outer_planes_before_relaxing": "Se, In at 1.3 Å", "on_the_relaxed_bare_face": "each element's outermost atom lies at a depth of 0.0 Å for Se and 1.3 Å for In", "note": "The lattice lengths are the unstrained crystal's, and the bare levels the strained film's.", "hse06_gap_eV": 1.1, "r2scan_rvv10_gap_without_spin_orbit_coupling_eV": 0.79, "spin_orbit_coupling_included": true, "bare_ionisation_energy_eV": 5.64, "bare_electron_affinity_eV": 4.54}, "fit": "4 cells of InSe(0001) on 1 of Ga₂Te₅(100), with [10-10] along [001], in 55.0 Å² and 106 atoms; the film is strained by −0.4% and −1.6% in the plane and +0.8% along its normal", "values": {"valence_offset_eV": 0.29, "conduction_offset_eV": -0.1, "work_of_separation_J_per_m2": 0.18, "shortest_distance_across_A": 3.64, "interface_dipole_eV": 0.05, "alignment": "between types I and II, as the two conduction edges are nearly level"}, "standard_errors": {}, "definitions": {"valence_offset_eV": "The film's valence edge less the substrate's.", "conduction_offset_eV": "The film's conduction edge less the substrate's.", "work_of_separation_J_per_m2": "The energy to part the interface into two relaxed slabs, with the film still strained.", "shortest_distance_across_A": "The shortest distance between an atom of the substrate and one of the film.", "interface_dipole_eV": "How far joining raises the film's levels against the substrate's, from where a common vacuum level puts them."}, "search": ["the learned potential PET-MAD, with D3's dispersion, relaxed 32 placings, and has a work of separation of 0.20 J/m² for this one", "Ga₂Te₅ ends, before relaxing and in one cell of its face, in Te₂, Ga₂Te at 1.5 Å, Te₂ at 2.9 Å", "InSe ends, before relaxing and in one cell of its face, in Se, In at 1.3 Å"], "other_endings": [], "bonding": "shortest distance across 3.64 Å (Se–Te, the film's atom first); contacts within 1.17 times their covalent radii and 0.7 Å of both atoms' shortest: none", "structure": {"cell_A": [[6.861, 0.0, 0.0], [0.0, 8.016, 0.0], [0.0, 0.0, 71.68]], "symbols": "Te Te Ga Ga Te Te Te Te Te Ga Ga Te Te Te Te Te Ga Ga Te Te Te Te Te Ga Ga Te Te Te Te Te Ga Ga Te Te Te Te Te Ga Ga Te Te Te Se In In Se Se In In Se Se In In Se Se In In Se Se In In Se Se In In Se Se In In Se Se In In Se Se In In Se Se In In Se Se In In Se Se In In Se Se In In Se Se In In Se Se In In Se Se In In Se", "substrate_atoms": 42, "positions_from_the_learned_potential_A": [[3.43, 1.29, 7.54], [6.86, 6.47, 7.46], [1.67, 7.83, 8.87], [5.19, 7.83, 8.87], [3.43, 3.82, 9.14], [6.86, 1.38, 10.25], [3.43, 6.61, 10.46], [6.86, 5.33, 11.41], [3.43, 2.45, 11.56], [5.15, 4.01, 12.9], [1.72, 4.01, 12.9], [0.0, 0.0, 12.9], [3.43, 5.49, 14.27], [0.0, 2.64, 14.39], [3.43, 1.36, 15.43], [0.0, 6.53, 15.55], [1.72, 0.0, 16.91], [5.15, 0.0, 16.91], [3.43, 4.01, 16.91], [0.0, 1.48, 18.27], [3.43, 6.65, 18.4], [0.0, 5.37, 19.43], [3.43, 2.52, 19.56], [5.15, 4.01, 20.92], [1.72, 4.01, 20.92], [0.0, 0.0, 20.92], [3.43, 5.49, 22.28], [0.0, 2.64, 22.4], [3.43, 1.36, 23.44], [0.0, 6.53, 23.56], [1.72, 0.0, 24.93], [5.15, 0.0, 24.93], [3.43, 4.01, 24.93], [6.86, 1.53, 26.31], [3.43, 6.69, 26.41], [0.0, 5.42, 27.34], [3.42, 2.6, 27.58], [5.1, 4.17, 28.93], [1.76, 4.19, 28.95], [0.0, 0.12, 28.7], [3.45, 5.58, 30.31], [0.0, 2.73, 30.27], [4.44, 2.96, 64.22], [6.74, 2.96, 62.93], [6.73, 2.97, 60.14], [4.43, 2.97, 58.85], [5.57, 4.97, 55.7], [4.43, 2.96, 54.41], [4.44, 2.96, 51.62], [5.57, 4.96, 50.33], [4.43, 2.97, 47.19], [6.72, 2.97, 45.9], [6.73, 2.97, 43.11], [4.43, 2.97, 41.82], [5.57, 4.97, 38.67], [4.44, 2.96, 37.38], [4.45, 2.96, 34.58], [5.59, 4.96, 33.3], [4.44, 6.97, 64.22], [6.74, 6.97, 62.93], [6.73, 6.98, 60.14], [4.43, 6.98, 58.85], [5.57, 0.96, 55.7], [4.43, 6.97, 54.41], [4.44, 6.97, 51.62], [5.57, 0.96, 50.33], [4.43, 6.98, 47.19], [6.72, 6.98, 45.9], [6.73, 6.98, 43.11], [4.43, 6.98, 41.82], [5.57, 0.96, 38.67], [4.43, 6.97, 37.38], [4.43, 6.96, 34.59], [5.56, 0.94, 33.29], [1.01, 4.96, 64.22], [3.31, 4.97, 62.93], [3.3, 4.97, 60.14], [1.0, 4.97, 58.85], [2.14, 6.97, 55.7], [1.0, 4.97, 54.41], [1.01, 4.96, 51.62], [2.14, 6.97, 50.33], [0.99, 4.97, 47.19], [3.29, 4.97, 45.9], [3.3, 4.97, 43.11], [1.0, 4.97, 41.82], [2.14, 6.97, 38.67], [1.01, 4.97, 37.38], [1.01, 4.97, 34.59], [2.12, 6.99, 33.31], [1.01, 0.96, 64.22], [3.31, 0.96, 62.93], [3.3, 0.97, 60.14], [1.0, 0.96, 58.85], [2.14, 2.96, 55.7], [1.0, 0.96, 54.41], [1.01, 0.96, 51.62], [2.14, 2.96, 50.33], [0.99, 0.97, 47.19], [3.29, 0.97, 45.9], [3.3, 0.97, 43.11], [1.0, 0.96, 41.82], [2.14, 2.96, 38.67], [1.0, 0.96, 37.38], [0.99, 0.98, 34.6], [2.16, 2.97, 33.3]], "relaxed_positions_A": [[3.43, 1.29, 7.54], [6.86, 6.47, 7.46], [1.67, 7.83, 8.87], [5.19, 7.83, 8.87], [3.43, 3.82, 9.14], [6.86, 1.38, 10.25], [3.43, 6.61, 10.46], [6.86, 5.33, 11.41], [3.43, 2.45, 11.56], [5.15, 4.01, 12.9], [1.72, 4.01, 12.9], [0.0, 0.0, 12.9], [3.43, 5.49, 14.27], [0.0, 2.64, 14.39], [3.43, 1.36, 15.43], [0.0, 6.53, 15.55], [1.72, 0.0, 16.91], [5.15, 0.0, 16.91], [3.43, 4.01, 16.91], [0.0, 1.48, 18.27], [3.43, 6.65, 18.4], [0.0, 5.37, 19.43], [3.43, 2.52, 19.56], [5.15, 4.01, 20.92], [1.72, 4.01, 20.92], [0.0, 0.0, 20.92], [3.43, 5.49, 22.28], [0.0, 2.64, 22.4], [3.43, 1.36, 23.44], [0.0, 6.53, 23.56], [1.72, 0.0, 24.93], [5.15, 0.0, 24.93], [3.43, 4.01, 24.93], [6.86, 1.53, 26.31], [3.43, 6.68, 26.42], [0.0, 5.41, 27.33], [3.43, 2.59, 27.56], [5.11, 4.17, 28.92], [1.76, 4.18, 28.92], [0.0, 0.16, 28.71], [3.44, 5.59, 30.28], [0.01, 2.71, 30.27], [4.44, 2.96, 64.25], [6.74, 2.96, 62.96], [6.73, 2.97, 60.16], [4.43, 2.97, 58.87], [5.57, 4.97, 55.72], [4.44, 2.96, 54.43], [4.44, 2.96, 51.65], [5.57, 4.96, 50.36], [4.43, 2.97, 47.21], [6.73, 2.97, 45.92], [6.73, 2.97, 43.14], [4.43, 2.97, 41.85], [5.57, 4.97, 38.69], [4.44, 2.96, 37.4], [4.45, 2.96, 34.62], [5.59, 4.97, 33.33], [4.44, 6.97, 64.25], [6.74, 6.97, 62.96], [6.73, 6.98, 60.16], [4.43, 6.98, 58.87], [5.57, 0.96, 55.72], [4.44, 6.97, 54.43], [4.44, 6.97, 51.65], [5.57, 0.96, 50.36], [4.43, 6.98, 47.21], [6.73, 6.98, 45.92], [6.73, 6.98, 43.14], [4.43, 6.98, 41.85], [5.57, 0.96, 38.69], [4.44, 6.97, 37.41], [4.42, 6.96, 34.62], [5.55, 0.94, 33.34], [1.01, 4.97, 64.25], [3.31, 4.97, 62.96], [3.3, 4.98, 60.16], [1.0, 4.97, 58.87], [2.14, 6.97, 55.72], [1.01, 4.97, 54.43], [1.01, 4.97, 51.65], [2.14, 6.97, 50.36], [1.0, 4.98, 47.21], [3.3, 4.98, 45.92], [3.3, 4.98, 43.14], [1.0, 4.97, 41.85], [2.14, 6.97, 38.69], [1.01, 4.97, 37.41], [1.01, 4.97, 34.63], [2.11, 7.0, 33.35], [1.01, 0.96, 64.25], [3.31, 0.96, 62.96], [3.3, 0.97, 60.16], [1.0, 0.97, 58.87], [2.14, 2.96, 55.72], [1.01, 0.96, 54.43], [1.01, 0.96, 51.65], [2.14, 2.96, 50.36], [1.0, 0.97, 47.21], [3.3, 0.97, 45.92], [3.3, 0.97, 43.14], [1.0, 0.97, 41.85], [2.14, 2.96, 38.69], [1.0, 0.96, 37.41], [0.99, 0.99, 34.64], [2.15, 2.97, 33.34]], "largest_force_eV_per_A": 0.02}, "run_times": ["structure search with the learned potential PET-MAD and D3 (106 atoms): 166 s on 16 vCPUs (AMD EPYC).", "r²SCAN+rVV10 potentials and edges of a bulk crystal in our DFT code, 2 runs (7 to 8 atoms): 7 s each on 16 vCPUs (AMD EPYC, Intel Xeon).", "HSE06 band edges of a bulk crystal in our DFT code, 2 runs (7 to 8 atoms): 8 to 10 s each on 16 vCPUs (AMD EPYC).", "r²SCAN+rVV10 relaxation of a slab in our DFT code, 3 runs (42 to 106 atoms): 42 to 315 s each on 16 vCPUs (Intel Xeon).", "r²SCAN+rVV10 single point of a slab in our DFT code, 3 runs (42 to 106 atoms): 47 to 419 s each on 16 vCPUs (Intel Xeon)."]}